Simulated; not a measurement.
{"series": "Adsorption of the hydrides of Si, P, S and Cl on hydroxylated bixbyite Y₂O₃(111), with 3.1 bridging OH per nm², beyond DFT", "what_changes": "the element", "about": "These values are gathered from the members' own records, and the series may have further members that aren't given here. A pair of members is compared in the methods that have both. The methods disagree on it if two put it in opposite orders, each by more than any stated margin, and it's otherwise too close to tell if one is within that margin. Signs are counted likewise. A percentage is null where the mean size is within the margin. Agreement between methods doesn't show that they're right.", "quantities": [{"quantity": "adsorption energy, in eV", "methods_and_checks": ["Plane-wave PAW DFT, with one adsorbate in a periodic slab's cell. A learned potential proposed the poses, r²SCAN+rVV10 relaxed the best, and the other functionals took its lowest structure, which they relaxed again on metals and left as it was elsewhere, so another form may be lower in them. Each value is for the lowest structure found in which the adsorbate stays whole, counted from the clean slab and the free adsorbate, and is negative for binding. A member that reacted in every start, or in effect in its lowest structure, is missing. Reactions weren't searched for and no barrier was calculated, so a member with no remark on a lower product may be only metastable too. Members can also differ in their cell, as each one's coverage shows, and unlike surfaces in their slab's thickness and in how fully they're ended. The methods beyond DFT are single points on r²SCAN+rVV10's structures. The RPA takes the whole slab and PBEsol's orbitals, and rSE adds renormalised single excitations. A CCSD(T)-corrected value is RPA+rSE's on the slab, or failing that r²SCAN+rVV10's, plus CCSD(T)'s difference from it on a capped cluster."], "members": [{"member": "SiH4", "note": "0.5 per nm²; Si bonded to the surface's O at 1.78 Å; in r²SCAN+rVV10 its class is unchecked against measurements; in RPA+rSE its class is unchecked against measurements", "RPA+rSE": -0.76, "RPA": -0.62, "r²SCAN+rVV10": -0.89, "rev-vdW-DF2": -0.64, "RPBE-D3": -0.49, "HSE06-D3": -1.04, "ωB97M-V": -0.88}, {"member": "H2S", "note": "0.5 per nm²; S bonded to the surface's Y at 3.13 Å, hydrogen-bonded; the search also met a lower product of a reaction, at -2.05 eV in r²SCAN+rVV10; in r²SCAN+rVV10 its class is unchecked against measurements; its own record has a doubt; in RPA+rSE its class is unchecked against measurements. ", "RPA+rSE": -0.5, "RPA": -0.35, "r²SCAN+rVV10": -0.51, "rev-vdW-DF2": -0.44, "RPBE-D3": -0.45, "HSE06-D3": -0.58, "ωB97M-V": -0.49}, {"member": "HCl", "note": "0.5 per nm²; Cl partly bonded to the surface's Y at 3.40 Å; the search also met a lower product of a reaction, at -2.88 eV in r²SCAN+rVV10; in r²SCAN+rVV10 its class is unchecked against measurements; in RPA+rSE its class is unchecked against measurements", "RPA+rSE": -0.31, "RPA": -0.18, "r²SCAN+rVV10": -0.32, "rev-vdW-DF2": -0.24, "RPBE-D3": -0.16, "HSE06-D3": -0.32, "ωB97M-V": -0.31}], "agreement": {"margin": 0.05, "all methods": {"on_each_member's_sign": {"agree": 3, "disagree": 0}, "on_each_pair's_order": {"agree": 2, "disagree": 0, "too_close_to_tell": 1}}, "RPA against RPA+rSE": {"on_each_member's_sign": {"agree": 3, "disagree": 0}, "on_each_pair's_order": {"agree": 3, "disagree": 0}, "mean_difference": 0.14, "mean_absolute_difference_as_percent_of_the_mean_size": 26.8, "mean_absolute_difference_in_changes_between_members_as_percent_of_their_mean_size": 4.4}, "r²SCAN+rVV10 against RPA+rSE": {"on_each_member's_sign": {"agree": 3, "disagree": 0}, "on_each_pair's_order": {"agree": 3, "disagree": 0}, "mean_difference": -0.05, "mean_absolute_difference_as_percent_of_the_mean_size": 9.6, "mean_absolute_difference_in_changes_between_members_as_percent_of_their_mean_size": 26.7}, "rev-vdW-DF2 against RPA+rSE": {"on_each_member's_sign": {"agree": 3, "disagree": 0}, "on_each_pair's_order": {"agree": 3, "disagree": 0}, "mean_difference": 0.0833, "mean_absolute_difference_as_percent_of_the_mean_size": 15.9, "mean_absolute_difference_in_changes_between_members_as_percent_of_their_mean_size": 13.3}, "RPBE-D3 against RPA+rSE": {"on_each_member's_sign": {"agree": 3, "disagree": 0}, "on_each_pair's_order": {"agree": 2, "disagree": 0, "too_close_to_tell": 1}, "mean_difference": 0.157, "mean_absolute_difference_as_percent_of_the_mean_size": 29.9, "mean_absolute_difference_in_changes_between_members_as_percent_of_their_mean_size": 48.9}, "HSE06-D3 against RPA+rSE": {"on_each_member's_sign": {"agree": 3, "disagree": 0}, "on_each_pair's_order": {"agree": 3, "disagree": 0}, "mean_difference": -0.123, "mean_absolute_difference_as_percent_of_the_mean_size": 23.6, "mean_absolute_difference_in_changes_between_members_as_percent_of_their_mean_size": 60.0}, "ωB97M-V against RPA+rSE": {"on_each_member's_sign": {"agree": 3, "disagree": 0}, "on_each_pair's_order": {"agree": 3, "disagree": 0}, "mean_difference": -0.0367, "mean_absolute_difference_as_percent_of_the_mean_size": 8.3, "mean_absolute_difference_in_changes_between_members_as_percent_of_their_mean_size": 28.9}}}]}